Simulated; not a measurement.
{"reaction": "Ta(CH3)3Cl2 + SiHCl → Ta(SiHClCH3)(CH3)2Cl2", "what": "Insertion in the gas: SiHCl inserts into the Ta–CH3 bond.", "about": "One reaction of two uncharged molecules in the gas. The first is a precursor for atomic layer or chemical vapour deposition, a fragment of one or the product of its earlier exchanges, and the other a co-reactant, etchant, by-product or radical that it may meet. Such reactions run where doses overlap, and are only analogues of those on a surface. The reaction was listed by rule, so the same pair may react faster in another way, and its molecules may never have been made. Each is taken as a monomer, though some, such as BH3 and many of Al's, dimerise. Formulas show which atoms are joined, and no multiple bonds.", "method": {"program": "PySCF 2.15.1, in Gaussian basis sets with density fitting. Elements beyond Kr have scalar-relativistic core potentials, and lighter ones no relativity.", "search": "The learned potential OrbMol-v2 searched each molecule's shapes, conformers and spins. It sought the path from random guesses with the bonds half made, and by drawing the free molecules together, and followed each saddle down on both sides. Isomers of one complex are taken to interconvert freely.", "structures": "The lowest few forms of each molecule and the lowest path's saddles were relaxed in ωB97X-D3(BJ), in def2-TZVP with def2-SVP on C and H. So were that path's intermediates, and the reactants' complex and the deepest one where the potential binds them by over 34 kJ/mol, in one whole spin. That functional also gave the harmonic vibrations (by finite differences), the dipoles, the Mayer bond orders and the Hirshfeld charges, whose free atoms are spherical, spin-restricted Hartree–Fock ones.", "energies": "Single points on those structures in def2-TZVPD, with no counterpoise correction. ωB97M-V is the main method, and each molecule has the spin that is lowest in it. Open shells are unrestricted, and so is a singlet saddle, pair's complex or molecule with a partly filled d shell, where ωB97X-D3(BJ) finds that lower. Those states were tested for stability only in that functional, from which the others start. The d⁰ molecules of Cr, Ru and Os were tested too, unless a doubt says otherwise, but are taken as open shells only where all four functionals prefer that by 8 kJ/mol or more, since exact exchange favours it. Other singlet molecules are restricted and untested. r²SCAN has no exact exchange, and usually puts barriers too low. Spin–orbit coupling is left out, but for the levels of free O, OH and halogen atoms, which are from separate first-order PBE0 runs in our DFT code.", "CCSD(T)": "On restricted Hartree–Fock orbitals with a frozen core, in def2-TZVPP, plus MP2's change on going to def2-QZVPP. It isn't extrapolated to a complete basis. Transition metals' outer s and p shells, and the d shells of Ga to Br and In to I, are correlated in these valence bases with no counterpoise correction, which overbinds their saddles and complexes (by up to 26 kJ/mol, or 39%, in a few tests in MP2).", "thermal_terms": "Ideal gases at 1 bar, of rigid rotors with unscaled harmonic vibrations, each in one conformer. The entropy of modes under about 100 cm⁻¹ is damped by Grimme's formula. All the methods share these terms.", "rates": "Transition-state theory from the free reactants over each saddle, with Eckart's tunnelling. That is in series with their meeting, as hard spheres 5 Å across, and with the products' parting, by detailed balance with such a meeting (or for a single product, with its falling apart at kT/h). They're forward rates, in the limit of high pressure, with any complex in a steady state. An error of 10 kJ/mol changes one eightfold at 300 °C. The shared entropies' error can be tenfold too, and isn't in the spread."}, "known_errors": ["Against measurements on small molecules, ωB97M-V missed three of our five marks. Its reaction enthalpies are off by 7 kJ/mol on average (8%) in 27 cases with no transition metal, which passed, and by 20 (24%) in 14 with one, which missed. Its 16 rates of abstraction are off threefold on average, which passed. Its 12 other rates are off twentyfold, and their changes between like cases by 106%, which missed. The worst are its only two of transition metals: Ti(NMe2)4 with NH3 is ten million times too slow, for no known reason, and Fe(CO)4 with H2, which changes spin, 20,000 times too fast. Its 20 activation energies are off by 7 kJ/mol (42%), which missed. In that order CCSD(T), which lacks that Ti case, is off by 6%, 16%, elevenfold, eightfold and 21%. Four more cases have no calculated rate. Nearly all the rates are of silanes and germanes, and none is of Mo, W, Ru, Rh or Ir, nor of an exchange between centres, a silylation, an addition to an oxo or a transfer of O.", "In 47 random cases with a rate, most of them small, a separate search from other random starts gave one over ten times higher in 1 (2%), by 300,000 times, and over ten times lower in 2.", "DFT refines only the potential's lowest saddle for a stage, unless that fails. "], "molecules": {"Ta(CH3)3Cl2": {"spin": "singlet", "reacting_bonds": ["Ta–C 2.14 Å, order 1.10"], "charges_e": ["Ta +0.68"], "dipole_D": 0.05, "symmetry_number": 6}, "SiHCl": {"spin": "singlet", "dipole_D": 1.05, "symmetry_number": 1}, "Ta(SiHClCH3)(CH3)2Cl2": {"spin": "singlet", "reacting_bonds": ["Ta–Si 2.58 Å, order 0.91", "Si–C 1.86 Å, order 1.15"], "charges_e": ["Ta +0.52", "Si +0.20"], "dipole_D": 1.39, "symmetry_number": 1}}, "the_parted_bond_in_the_product": "Ta–C 3.98 Å, order 0.00", "reaction_enthalpy_at_298_K_kJ_mol": {"ωB97M-V": -199.2, "PW6B95-D3(BJ)": -212.3, "PBE0-D3(BJ)": -221.5, "r²SCAN-D4": -220.0, "CCSD(T)": -204.3, "range": "22.3 kJ/mol, 11% of their mean size", "signs": "agree"}, "of_which_zero_point_kJ_mol": 14.0, "reaction_entropy_at_298_K_J_mol_K": -167.9, "ωB97M-V_reaction_free_energy_at_1_bar_kJ_mol": {"100 °C": -136.6, "200 °C": -119.9, "300 °C": -103.4, "400 °C": -87.1}, "paths": [{"whole_spin": "singlet", "tries": 152, "path": "The lowest that one search found. A lower one may exist.", "another_search": "Those tries were in two searches, of which the other gave a path that DFT didn't confirm whole.", "stages": [{"no_barrier": "On the potential the free reactants can fall together into the product with no barrier. ωB97X-D3(BJ) single points at 18 places on that approach, from +2 to -259 kJ/mol over those molecules in their lowest spins, show none over 4 kJ/mol, though one between two of them wouldn't show, and that functional and basis tend to bind more than ωB97M-V does."}], "lowest_complexes_found": [{"what": "the reactants' complex", "enthalpy_over_the_free_reactants_at_298_K_kJ_mol": {"ωB97M-V": -72.9, "PW6B95-D3(BJ)": -85.4, "PBE0-D3(BJ)": -88.7, "r²SCAN-D4": -84.3, "range": "15.8 kJ/mol, 19% of their mean size", "signs": "agree"}, "entropy_at_298_K_J_mol_K": -176.1, "parting": ["Ta–C 2.17 Å, order 1.12"], "forming": ["Ta–Si 3.20 Å, order 0.21", "Si–C 3.24 Å, order 0.02"], "other_bonds_between_the_two": ["Ta–H 1.97 Å, order 0.35", "Cl–Si 2.29 Å, order 0.69"], "charge_on_the_first_reactants_atoms_e": 0.08}]}], "rates": {"no_saddle": "The methods enter only by the reaction's free energy, so their agreement says nothing of the rate's error.", "°C": [100, 200, 300, 400], "log10_rate_constant_cm3_per_molecule_and_s": {"hard spheres": [-9.5, -9.5, -9.4, -9.4]}, "ωB97M-V_log10_chance_per_collision": [0.0, 0.0, 0.0, 0.0], "ωB97M-V_limited_at_300_°C_by": "the reactants' meeting, so this is only a ceiling, and the need to line up can make the real rate far lower"}, "doubts": ["A single product has to lose its energy in collisions, so at a reactor's low pressure the rate can be far lower, or the product may fall apart in another way."], "run_times": ["search over shapes, conformers and spins, with the learned potential OrbMol-v2, 3 runs (3 to 18 atoms): 14 to 68 s each on 4 vCPUs (AMD EPYC).", "ωB97X-D3(BJ) relaxations and vibrations, and single points in four functionals, in PySCF, 2 runs (15 to 18 atoms): 556 to 3,072 s each on 8 vCPUs (AMD EPYC).", "ωB97X-D3(BJ) relaxations and vibrations, and single points in four functionals, in PySCF (3 atoms): 33 s on 4 vCPUs (AMD EPYC).", "search for a reaction's path, with the learned potential OrbMol-v2, 2 runs (18 atoms): 513 to 681 s each on 16 vCPUs (AMD EPYC).", "ωB97X-D3(BJ) saddle search and vibrations, and single points in four functionals, in PySCF (18 atoms): 14,952 s on 8 vCPUs (AMD EPYC).", "ωB97X-D3(BJ) relaxation of a complex, its vibrations, and single points in four functionals, in PySCF, 2 runs (18 atoms): 2,077 to 2,873 s each on 8 vCPUs (AMD EPYC).", "ωB97X-D3(BJ) single points along a path, in PySCF (18 atoms): 804 s on 8 vCPUs (AMD EPYC).", "CCSD(T) in a triple-zeta basis, and MP2 in that and a quadruple-zeta one, in PySCF (15 atoms): 2,307 s on 16 vCPUs (AMD EPYC).", "CCSD(T) in a triple-zeta basis, and MP2 in that and a quadruple-zeta one, in PySCF (3 atoms): 40 s on 4 vCPUs (AMD EPYC).", "CCSD(T) in a triple-zeta basis, and MP2 in that and a quadruple-zeta one, in PySCF (18 atoms): 6,538 s on 32 vCPUs (AMD EPYC)."]}